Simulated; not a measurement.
{"formula": "CuTi2Te4", "space_group": "Fd-3m", "property": "Bader charges", "method": {"name": "r²SCAN+rVV10, with Bader's analysis of the density", "program": "our DFT code", "known_error": "In our tests on over 100 crystals, our DFT code's and VASP's mean charges of an element differed by 0.01 e in the median, and by about 0.3 e at most, in perchlorates, where our DFT code's match a calculation with all the electrons."}, "notes": ["A Bader charge is not an oxidation state: in a salt it's usually smaller, and in an alloy it also counts how the atoms share the space.", "Our own script averages the atoms' charges, and gives any maximum of the density on a bond between two like atoms of a non-metal or metalloid to those atoms.", "Electrons between the atoms, as in an electride, count as an atom's unless the density has a maximum there.", "The values leave out spin–orbit coupling.", "The remaining notes are on the crystal's structure and ground state.", "r²SCAN+rVV10 can give a metal moments that are too large, or that the real one lacks, and can choose the wrong order."], "values": {"mean_charges_e": {"Cu": 0.22, "Ti": 1.47, "Te": -0.79}, "mean_basin_volumes_Å3": {"Cu": 16.3, "Ti": 11.5, "Te": 35.3}}, "structure": {"origin_choice": 2, "cell": {"a": 11.306}, "sites": [["Cu", "8a", 0.125, 0.125, 0.125], ["Ti", "16d", 0.5, 0.5, 0.5], ["Te", "32e", 0.2532, 0.2532, 0.2532]], "relaxed_in": "r²SCAN+rVV10", "starting_structure": "a guess, made by putting other elements into another crystal's structure, and relaxing or resizing it with learned potentials"}, "ground_state": {"method": "r²SCAN+rVV10", "program": "our DFT code", "energy_above_hull_meV_per_atom": 41, "magnetic_order": "ferromagnetic"}, "run_times": {"this_property": ["Our DFT code, r²SCAN+rVV10 single point with Bader charges (14 atoms, 8×8×8 k-mesh, spin-polarised): 61 s on 16 vCPUs (Intel Xeon)."]}}